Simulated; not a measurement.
{"reaction": "MoO2Br2 + SiF(OSiH3)3 → MoO(OSi(OSiH3)3)Br2F", "site": "SiF(OSiH3)3 stands for a fluoride. The surface is silica.", "what": "Addition across Mo=O. It breaks Si–F, and makes Mo–F and Si–O.", "about": "In area-selective deposition, unwanted growth often starts at a few sites or flaws of the surface that should stay bare. This is one first reaction at such a site, of a precursor, a fragment of one, an inhibitor, a co-reactant or a by-product. The second reactant is a small molecule that stands for one site of a surface, and its other groups only cap the bonds that would go on into the solid. It's free in the gas, so it lacks the solid's stiffness, crowding and neighbouring sites, and a cap that bends round and binds can set a value or a trend. Each molecule is taken as a monomer, though some dimerise, as many of Al's do. The entropies and rates are those of two free molecules, so they don't give a chance of sticking to a surface. The reaction was listed by rule, so the same pair may react faster in another way, and its molecules may never have been made. A complex may be held by a cap, and needn't be the lowest. Formulas show which atoms were joined at the start, and no multiple bonds.", "method": {"program": "PySCF 2.15.1, in Gaussian basis sets with density fitting. Elements beyond Kr have scalar-relativistic core potentials, and lighter ones no relativity.", "search": "The learned potential OrbMol-v2 searched each molecule's shapes, conformers and spins. It sought the path from random guesses with the bonds half made, and by drawing the free molecules together, and followed each saddle down on both sides. Isomers of one complex are taken to interconvert freely.", "structures": "The lowest few forms of each molecule and the lowest path's saddles were relaxed in ωB97X-D3(BJ), in def2-TZVP with def2-SVP on C and H. So were that path's intermediates, and the reactants' complex and the deepest one where the potential binds them by over 34 kJ/mol, in one whole spin. That functional also gave the harmonic vibrations (by finite differences), the dipoles, the Mayer bond orders and the Hirshfeld charges, whose free atoms are spherical, spin-restricted Hartree–Fock ones.", "energies": "Single points on those structures in def2-TZVPD, with no counterpoise correction. ωB97M-V is the main method, and each molecule has the spin that is lowest in it. Open shells are unrestricted, and so is a singlet saddle, pair's complex or molecule with a partly filled d shell, where ωB97X-D3(BJ) finds that lower. Those states were tested for stability only in that functional, from which the others start. The d⁰ molecules of Cr, Ru and Os were tested too, unless a doubt says otherwise, but are taken as open shells only where all four functionals prefer that by 8 kJ/mol or more, since exact exchange favours it. Other singlet molecules are restricted and untested. r²SCAN has no exact exchange, and usually puts barriers too low. Spin–orbit coupling is left out, but for the levels of free O, OH and halogen atoms, which are from separate first-order PBE0 runs in our DFT code.", "thermal_terms": "Ideal gases at 1 bar, of rigid rotors with unscaled harmonic vibrations, each in one conformer. The entropy of modes under about 100 cm⁻¹ is damped by Grimme's formula. All the methods share these terms.", "rates": "Transition-state theory from the free reactants over each saddle, with Eckart's tunnelling. That is in series with their meeting, as hard spheres 5 Å across, and with the products' parting, by detailed balance with such a meeting (or for a single product, with its falling apart at kT/h). They're forward rates, in the limit of high pressure, with any complex in a steady state. An error of 10 kJ/mol changes one eightfold at 300 °C. The shared entropies' error can be tenfold too, and isn't in the spread."}, "known_errors": ["Against measurements on small molecules, ωB97M-V missed three of our five marks. Its reaction enthalpies are off by 7 kJ/mol on average (8%) in 27 cases with no transition metal, which passed, and by 20 (24%) in 14 with one, which missed. Its 16 rates of abstraction are off threefold on average, which passed. Its 12 other rates are off twentyfold, and their changes between like cases by 106%, which missed. The worst are its only two of transition metals: Ti(NMe2)4 with NH3 is ten million times too slow, for no known reason, and Fe(CO)4 with H2, which changes spin, 20,000 times too fast. Its 20 activation energies are off by 7 kJ/mol (42%), which missed. In that order CCSD(T), which lacks that Ti case, is off by 6%, 16%, elevenfold, eightfold and 21%. Four more cases have no calculated rate. Nearly all the rates are of silanes and germanes, and none is of Mo, W, Ru, Rh or Ir, nor of an exchange between centres, a silylation, an addition to an oxo or a transfer of O.", "In 47 random cases with a rate, most of them small, a separate search from other random starts gave one over ten times higher in 1 (2%), by 300,000 times, and over ten times lower in 2.", "DFT refines only the potential's lowest saddle for a stage, unless that fails. ", "No site's model was checked against a measurement on a surface. So a small difference between two sites may be chance."], "molecules": {"MoO2Br2": {"spin": "singlet", "charges_e": ["Mo +0.83"], "dipole_D": 1.25, "symmetry_number": 2}, "SiF(OSiH3)3": {"spin": "singlet", "reacting_bonds": ["Si–F 1.58 Å, order 1.22"], "charges_e": ["Si +0.63"], "dipole_D": 2.32, "symmetry_number": 3}, "MoO(OSi(OSiH3)3)Br2F": {"search": "This form is from a further search, which started from a minimum that was met in seeking a path to it. It's 5 kJ/mol under the first search's in ωB97M-V, from which the path was sought.", "spin": "singlet", "reacting_bonds": ["Mo–F 1.85 Å, order 0.91", "Si–O 1.66 Å, order 0.94"], "charges_e": ["Mo +0.90", "Si +0.62"], "dipole_D": 2.55, "symmetry_number": 1}}, "the_parted_bond_in_the_product": "Si–F 4.85 Å, order 0.00", "reaction_enthalpy_at_298_K_kJ_mol": {"ωB97M-V": -6.9, "PW6B95-D3(BJ)": -14.6, "PBE0-D3(BJ)": -10.9, "r²SCAN-D4": -13.9, "range": "7.7 kJ/mol, 67% of their mean size", "signs": "agree"}, "of_which_zero_point_kJ_mol": 5.8, "reaction_entropy_at_298_K_J_mol_K": -201.3, "ωB97M-V_reaction_free_energy_at_1_bar_kJ_mol": {"100 °C": 68.6, "200 °C": 89.0, "300 °C": 109.3, "400 °C": 129.3}, "paths": [{"whole_spin": "singlet", "tries": 224, "path": "The lowest found. A lower one may exist.", "stages": [{"saddle_between": "the reactants' complex and the product, by descents in DFT", "imaginary_mode_cm-1": "88i", "enthalpy_over_the_free_reactants_at_298_K_kJ_mol": {"ωB97M-V": 79.2, "PW6B95-D3(BJ)": 73.1, "PBE0-D3(BJ)": 79.8, "r²SCAN-D4": 72.8, "range": "7.0 kJ/mol, 9% of their mean size", "signs": "agree"}, "of_which_zero_point_kJ_mol": 3.1, "entropy_at_298_K_J_mol_K": -213.2, "parting": ["Si–F 1.77 Å, order 0.68"], "forming": ["Mo–F 2.27 Å, order 0.23", "Si–O 1.93 Å, order 0.58"], "charge_on_the_first_reactants_atoms_e": 0.21, "structure_Å": "Mo 0.00 0.00 0.00; Br 0.48 1.97 -1.22; Br -1.55 -1.50 -0.99; O 1.40 -0.84 -0.15; O -0.13 0.20 1.72; F -1.89 1.12 0.54; Si -1.62 1.29 2.28; O -3.24 1.14 2.52; Si -4.58 1.18 1.56; H -4.62 -0.02 0.69; H -4.59 2.40 0.72; H -5.75 1.18 2.46; O -1.02 2.80 2.15; Si -0.13 3.66 3.24; H -0.83 3.77 4.54; H 1.20 3.02 3.44; H 0.06 5.01 2.66; O -1.17 0.80 3.79; Si -2.10 0.50 5.12; H -2.96 -0.69 4.91; H -1.17 0.22 6.24; H -2.94 1.67 5.46"}], "lowest_complexes_found": [{"what": "the reactants' complex", "enthalpy_over_the_free_reactants_at_298_K_kJ_mol": {"ωB97M-V": -30.3, "PW6B95-D3(BJ)": -32.9, "PBE0-D3(BJ)": -25.7, "r²SCAN-D4": -22.2, "range": "10.7 kJ/mol, 39% of their mean size", "signs": "agree"}, "entropy_at_298_K_J_mol_K": -194.2, "parting": ["Si–F 1.58 Å, order 1.22"], "forming": ["Mo–F 3.87 Å, order 0.00", "Si–O 2.96 Å, order 0.00"], "other_bonds_between_the_two": ["Mo–O 2.51 Å, order 0.15"], "charge_on_the_first_reactants_atoms_e": 0.04}]}], "rates": {"°C": [100, 200, 300, 400], "log10_rate_constant_cm3_per_molecule_and_s": {"ωB97M-V": [-28.7, -26.2, -24.5, -23.3], "PW6B95-D3(BJ)": [-27.8, -25.5, -23.9, -22.8], "PBE0-D3(BJ)": [-28.7, -26.2, -24.5, -23.3], "r²SCAN-D4": [-27.8, -25.4, -23.9, -22.8], "range": [0.9, 0.8, 0.6, 0.5]}, "ωB97M-V_log10_chance_per_collision": [-19.0, -16.5, -14.9, -13.7], "ωB97M-V_limited_at_300_°C_by": "a saddle", "ωB97M-V_tunnelling_factor_at_the_highest_saddle": [1.0, 1.0, 1.0, 1.0]}, "doubts": ["Some of these results are doubtful; see the notes after them."], "notes_on_the_results": {"doubts": ["On the potential the singlet saddle's descent towards the products stops in a strained form, about 46 kJ/mol over them. The way between the two wasn't sought, so the barrier may be higher."]}, "run_times": ["search over shapes, conformers and spins, with the learned potential OrbMol-v2, 3 runs (5 to 22 atoms): 17 to 179 s each on 4 vCPUs (AMD EPYC, Intel Xeon).", "ωB97X-D3(BJ) relaxations and vibrations, and single points in four functionals, in PySCF (5 atoms): 280 s on 8 vCPUs (AMD EPYC).", "ωB97X-D3(BJ) relaxations and vibrations, and single points in four functionals, in PySCF (17 atoms): 857 s on 16 vCPUs (AMD EPYC).", "ωB97X-D3(BJ) relaxations and vibrations, and single points in four functionals, in PySCF, 2 runs (22 atoms): 4,902 to 7,011 s each on 32 vCPUs (AMD EPYC).", "search for a reaction's path, with the learned potential OrbMol-v2, 2 runs (22 atoms): 600 to 947 s each on 16 vCPUs (AMD EPYC, Intel Xeon).", "ωB97X-D3(BJ) saddle search and vibrations, and single points in four functionals, in PySCF (22 atoms): 12,766 s on 32 vCPUs (AMD EPYC).", "ωB97X-D3(BJ) relaxation of a complex, its vibrations, and single points in four functionals, in PySCF (22 atoms): 9,260 s on 32 vCPUs (Intel Xeon)."]}